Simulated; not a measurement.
{"reaction": "Ir(acac)(CO)2 + GeH4 → IrH(CO)2 + GeH3OC(CH3)(CHC(CH3)(O))", "what": "Exchange of ligands in the gas: acac on Ir changes places with H on the Ge of GeH4.", "abbreviations": {"acac": "acetylacetonate, C5H7O2"}, "about": "One reaction of two uncharged molecules in the gas. The first is a precursor for atomic layer or chemical vapour deposition, a fragment of one or the product of its earlier exchanges, and the other a co-reactant, etchant, by-product or radical that it may meet. Such reactions run where doses overlap, and are only analogues of those on a surface. The reaction was listed by rule, so the same pair may react faster in another way, and its molecules may never have been made. Each is taken as a monomer, though some, such as BH3 and many of Al's, dimerise. Formulas show which atoms are joined, and no multiple bonds.", "method": {"program": "PySCF 2.15.1, in Gaussian basis sets with density fitting. Elements beyond Kr have scalar-relativistic core potentials, and lighter ones no relativity.", "search": "The learned potential OrbMol-v2 searched each molecule's shapes, conformers and spins. It sought the path from random guesses with the bonds half made, and by drawing the free molecules together, and followed each saddle down on both sides. Isomers of one complex are taken to interconvert freely.", "structures": "The lowest few forms of each molecule and the lowest path's saddles were relaxed in ωB97X-D3(BJ), in def2-TZVP with def2-SVP on C and H. So were that path's intermediates, and the reactants' complex and the deepest one where the potential binds them by over 34 kJ/mol, in one whole spin. That functional also gave the harmonic vibrations (by finite differences), the dipoles, the Mayer bond orders and the Hirshfeld charges, whose free atoms are spherical, spin-restricted Hartree–Fock ones.", "energies": "Single points on those structures in def2-TZVPD, with no counterpoise correction. ωB97M-V is the main method, and each molecule has the spin that is lowest in it. Open shells are unrestricted, and so is a singlet saddle, pair's complex or molecule with a partly filled d shell, where ωB97X-D3(BJ) finds that lower. Those states were tested for stability only in that functional, from which the others start. The d⁰ molecules of Cr, Ru and Os were tested too, unless a doubt says otherwise, but are taken as open shells only where all four functionals prefer that by 8 kJ/mol or more, since exact exchange favours it. Other singlet molecules are restricted and untested. r²SCAN has no exact exchange, and usually puts barriers too low. Spin–orbit coupling is left out, but for the levels of free O, OH and halogen atoms, which are from separate first-order PBE0 runs in our DFT code.", "thermal_terms": "Ideal gases at 1 bar, of rigid rotors with unscaled harmonic vibrations, each in one conformer. The entropy of modes under about 100 cm⁻¹ is damped by Grimme's formula. All the methods share these terms.", "rates": "Transition-state theory from the free reactants over each saddle, with Eckart's tunnelling. That is in series with their meeting, as hard spheres 5 Å across, and with the products' parting, by detailed balance with such a meeting (or for a single product, with its falling apart at kT/h). They're forward rates, in the limit of high pressure, with any complex in a steady state. An error of 10 kJ/mol changes one eightfold at 300 °C. The shared entropies' error can be tenfold too, and isn't in the spread."}, "known_errors": ["Against measurements on small molecules, ωB97M-V missed three of our five marks. Its reaction enthalpies are off by 7 kJ/mol on average (8%) in 27 cases with no transition metal, which passed, and by 20 (24%) in 14 with one, which missed. Its 16 rates of abstraction are off threefold on average, which passed. Its 12 other rates are off twentyfold, and their changes between like cases by 106%, which missed. The worst are its only two of transition metals: Ti(NMe2)4 with NH3 is ten million times too slow, for no known reason, and Fe(CO)4 with H2, which changes spin, 20,000 times too fast. Its 20 activation energies are off by 7 kJ/mol (42%), which missed. In that order CCSD(T), which lacks that Ti case, is off by 6%, 16%, elevenfold, eightfold and 21%. Four more cases have no calculated rate. Nearly all the rates are of silanes and germanes, and none is of Mo, W, Ru, Rh or Ir, nor of an exchange between centres, a silylation, an addition to an oxo or a transfer of O.", "In 47 random cases with a rate, most of them small, a separate search from other random starts gave one over ten times higher in 1 (2%), by 300,000 times, and over ten times lower in 2.", "DFT refines only the potential's lowest saddle for a stage, unless that fails. "], "molecules": {"Ir(acac)(CO)2": {"spin": "singlet", "reacting_bonds": ["Ir–O 2.04 Å, order 0.47; summed over that group's 2 donor atoms, 0.94"], "charges_e": ["Ir +0.09"], "dipole_D": 4.24, "symmetry_number": 2}, "GeH4": {"spin": "singlet", "reacting_bonds": ["Ge–H 1.53 Å, order 0.96"], "charges_e": ["Ge +0.24"], "dipole_D": 0.0, "symmetry_number": 12}, "IrH(CO)2": {"spin": "singlet", "reacting_bonds": ["Ir–H 1.54 Å, order 0.97"], "charges_e": ["Ir -0.01"], "dipole_D": 1.49, "symmetry_number": 1}, "GeH3OC(CH3)(CHC(CH3)(O))": {"spin": "singlet", "reacting_bonds": ["Ge–O 1.83 Å, order 0.79; summed over that group's 2 donor atoms, 0.93"], "charges_e": ["Ge +0.37"], "dipole_D": 2.52, "symmetry_number": 1}}, "reaction_enthalpy_at_298_K_kJ_mol": {"ωB97M-V": 201.4, "PW6B95-D3(BJ)": 199.8, "PBE0-D3(BJ)": 205.9, "r²SCAN-D4": 216.1, "range": "16.3 kJ/mol, 8% of their mean size", "signs": "agree"}, "of_which_zero_point_kJ_mol": -0.8, "reaction_entropy_at_298_K_J_mol_K": 64.8, "ωB97M-V_reaction_free_energy_at_1_bar_kJ_mol": {"100 °C": 176.9, "200 °C": 169.8, "300 °C": 162.7, "400 °C": 155.4}, "paths": [{"whole_spin": "singlet", "tries": 88, "path": "The lowest found. A lower one may exist.", "stages": [{"saddle_between": "the reactants' complex and the products' complex, by descents in DFT", "imaginary_mode_cm-1": "68i", "enthalpy_over_the_free_reactants_at_298_K_kJ_mol": {"ωB97M-V": 127.6, "PW6B95-D3(BJ)": 126.1, "PBE0-D3(BJ)": 129.7, "r²SCAN-D4": 133.3, "range": "7.2 kJ/mol, 6% of their mean size", "signs": "agree"}, "of_which_zero_point_kJ_mol": 4.9, "entropy_at_298_K_J_mol_K": -143.8, "parting": ["Ir–O 2.10 Å, order 0.34; summed over that group's 2 donor atoms, 0.37", "Ge–H 1.81 Å, order 0.40"], "forming": ["Ir–H 1.71 Å, order 0.48", "Ge–O 2.10 Å, order 0.41; summed over that group's 2 donor atoms, 0.52"], "other_bonds_between_the_two": ["Ir–Ge 2.95 Å, order 0.19"], "charge_on_the_first_reactants_atoms_e": -0.03, "structure_Å": "Ir 0.00 0.00 0.00; C 3.29 -1.92 2.68; H 3.37 -1.84 3.77; H 3.82 -1.06 2.22; H 3.79 -2.84 2.33; C 1.87 -1.89 2.19; O 1.70 -2.13 0.96; C 0.82 -1.61 3.11; H 1.07 -1.62 4.17; C -0.48 -1.28 2.76; C -1.54 -1.11 3.81; H -1.97 -0.10 3.75; H -1.16 -1.29 4.83; H -2.36 -1.82 3.60; O -0.90 -1.09 1.55; C 0.74 0.83 -1.45; O 1.23 1.34 -2.36; C -0.35 1.65 0.84; O -0.58 2.65 1.34; Ge -0.02 -2.95 0.07; H 0.28 -1.44 -0.88; H 0.86 -3.71 -0.94; H -0.12 -3.72 1.41; H -1.47 -2.89 -0.46"}], "lowest_complexes_found": [{"what": "an intermediate that of the reacting bonds has only the old Ir–O and the new Ir–H, off the path that was found", "enthalpy_over_the_free_reactants_at_298_K_kJ_mol": {"ωB97M-V": -38.8, "PW6B95-D3(BJ)": -20.8, "PBE0-D3(BJ)": -31.1, "r²SCAN-D4": -30.4, "range": "18.0 kJ/mol, 59% of their mean size", "signs": "agree"}, "entropy_at_298_K_J_mol_K": -129.9, "parting": ["Ir–O 2.07 Å, order 0.43; summed over that group's 2 donor atoms, 0.74", "Ge–H 2.80 Å, order 0.05"], "forming": ["Ir–H 1.58 Å, order 0.86", "Ge–O 3.09 Å, order 0.00"], "other_bonds_between_the_two": ["Ir–Ge 2.46 Å, order 0.79"], "charge_on_the_first_reactants_atoms_e": 0.13}]}], "rates": {"°C": [100, 200, 300, 400], "log10_rate_constant_cm3_per_molecule_and_s": {"ωB97M-V": [-34.4, -28.5, -25.5, -23.6], "PW6B95-D3(BJ)": [-34.2, -28.3, -25.3, -23.5], "PBE0-D3(BJ)": [-35.1, -29.0, -25.7, -23.8], "r²SCAN-D4": [-36.5, -30.0, -26.2, -24.1], "range": [2.3, 1.7, 0.9, 0.6]}, "ωB97M-V_log10_chance_per_collision": [-24.9, -19.0, -16.0, -14.2], "ωB97M-V_limited_at_300_°C_by": "a saddle", "ωB97M-V_tunnelling_factor_at_the_highest_saddle": [1.0, 1.0, 1.0, 1.0]}, "run_times": ["search over shapes, conformers and spins, with the learned potential OrbMol-v2, 4 runs (5 to 19 atoms): 10 to 107 s each on 4 vCPUs (AMD EPYC, Intel Xeon).", "ωB97X-D3(BJ) relaxations and vibrations, and single points in four functionals, in PySCF, 2 runs (6 to 19 atoms): 769 to 1,615 s each on 16 vCPUs (AMD EPYC).", "ωB97X-D3(BJ) relaxations and vibrations, and single points in four functionals, in PySCF (5 atoms): 24 s on 4 vCPUs (AMD EPYC).", "ωB97X-D3(BJ) relaxations and vibrations, and single points in four functionals, in PySCF (18 atoms): 1,616 s on 8 vCPUs (Intel Xeon).", "search for a reaction's path, with the learned potential OrbMol-v2 (24 atoms): 1,163 s on 16 vCPUs (AMD EPYC).", "ωB97X-D3(BJ) saddle search and vibrations, and single points in four functionals, in PySCF (24 atoms): 12,308 s on 16 vCPUs (AMD EPYC).", "ωB97X-D3(BJ) relaxation of a complex, its vibrations, and single points in four functionals, in PySCF (24 atoms): 3,359 s on 16 vCPUs (AMD EPYC)."]}